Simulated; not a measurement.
{"series": "Wet etching of Si(OH)₃–NHSiH₃ by H₃O⁺ (hydrolysis)", "what_changes": "the number of explicit waters", "about": "These values are gathered from the members' own records, and the series may have further members that aren't given here. A pair of members is compared in the methods that have both. The methods disagree on it if two put it in opposite orders, each by more than any stated margin, and it's otherwise too close to tell if one is within that margin. Signs are counted likewise. A percentage is null where the mean size is within the margin. Agreement between methods doesn't show that they're right.", "quantities": [{"quantity": "the free-energy barrier at 25 °C, in kJ/mol, as the largest rise from the separate reactants, their complex or an intermediate", "methods_and_checks": ["Each cluster is a free molecule, whose name gives the bond that breaks after a dash, or as atoms 1 and 2 of its SMILES, and one step's rate isn't a film's etch rate. The functionals' values are def2-TZVPD single points by PySCF 2.15.1, in SMD water unless another continuum is named, on B3LYP-D4's structures, which a learned potential proposed, and with B3LYP-D4's vibrations. Any CCSD(T) is Psi4 1.11's DLPNO, with MP2's correction to the basis limit and ωB97M-V's solvation. The separate reactants are the cluster alone, and the etchant with its waters, each at 1 mol/L but for water, which is pure. Every method's barrier is along the path whose top is the lowest found by ωB97M-V, though it may start from a minimum beside that path, and every method's highest free energy is on that same path, which needn't be the lowest by the other methods. These calculations missed their check against measurements. ωB97M-V's barriers are 13 kJ/mol (17%) off on average for molecules in water, and order 49 of 53 clearly different pairs rightly, but its differences are about as far off as the measured ones are large. Against films' etch rates it's 27 kJ/mol (30%) off for Si, Ge and their compounds, and 44 (54%) too low for metals' oxides. It orders only 24 of 35 clear pairs of films rightly, and wrongly makes nitride faster than silica in dilute HF, and Ge slower than Si in H₂O₂.", {"for": ["no further water molecules", "1 further water molecule"], "about": "The continuum alone hydrates a small ion too weakly, so with few waters the separate reactants lie too high, by tens of kJ/mol where there are none, and the levels above them are too low. The barrier can still be much higher, with so little water to carry a proton or hydrate the group that leaves."}, "Water's own path also runs in such a bath, so a barrier above water's doesn't mean that this etchant slows the step."], "members": [{"member": "no further water molecules", "note": "Associative.", "ωB97M-V": 52.8, "PBE0-D3(BJ)": 60.3, "r²SCAN-D4": 53.9, "LC-ωPBE-D3(BJ)": 59.1, "CCSD(T)": 57.0, "ωB97M-V in C-PCM": 57.8}, {"member": "1 further water molecule", "note": "Associative.", "ωB97M-V": 23.8, "PBE0-D3(BJ)": 25.0, "r²SCAN-D4": 21.5, "LC-ωPBE-D3(BJ)": 26.3, "CCSD(T)": 26.6, "ωB97M-V in C-PCM": 19.7}, {"member": "2 further water molecules", "note": "Associative.", "ωB97M-V": 34.3, "PBE0-D3(BJ)": 35.9, "r²SCAN-D4": 31.1, "LC-ωPBE-D3(BJ)": 38.0, "CCSD(T)": 38.3, "ωB97M-V in C-PCM": 37.4}, {"member": "3 further water molecules", "note": "Associative.", "ωB97M-V": 42.5, "PBE0-D3(BJ)": 43.1, "r²SCAN-D4": 37.5, "LC-ωPBE-D3(BJ)": 47.5, "CCSD(T)": 48.2, "ωB97M-V in C-PCM": 43.0}, {"member": "4 further water molecules", "note": "Associative.", "ωB97M-V": 33.5, "PBE0-D3(BJ)": 35.5, "r²SCAN-D4": 32.3, "LC-ωPBE-D3(BJ)": 36.1, "ωB97M-V in C-PCM": 33.1}, {"member": "6 further water molecules", "note": "Associative.", "ωB97M-V": 39.1, "PBE0-D3(BJ)": 42.9, "r²SCAN-D4": 37.2, "LC-ωPBE-D3(BJ)": 46.9, "ωB97M-V in C-PCM": 37.1}], "agreement": {"margin": 4.0, "all methods": {"on_each_member's_sign": {"agree": 6, "disagree": 0}, "on_each_pair's_order": {"agree": 11, "disagree": 0, "too_close_to_tell": 4}}, "PBE0-D3(BJ) against ωB97M-V": {"on_each_member's_sign": {"agree": 6, "disagree": 0}, "on_each_pair's_order": {"agree": 13, "disagree": 0, "too_close_to_tell": 2}, "mean_difference": 2.78, "mean_absolute_difference_as_percent_of_the_mean_size": 7.4, "mean_absolute_difference_in_changes_between_members_as_percent_of_their_mean_size": 24.2}, "r²SCAN-D4 against ωB97M-V": {"on_each_member's_sign": {"agree": 6, "disagree": 0}, "on_each_pair's_order": {"agree": 13, "disagree": 0, "too_close_to_tell": 2}, "mean_difference": -2.08, "mean_absolute_difference_as_percent_of_the_mean_size": 6.5, "mean_absolute_difference_in_changes_between_members_as_percent_of_their_mean_size": 20.9}, "LC-ωPBE-D3(BJ) against ωB97M-V": {"on_each_member's_sign": {"agree": 6, "disagree": 0}, "on_each_pair's_order": {"agree": 13, "disagree": 0, "too_close_to_tell": 2}, "mean_difference": 4.65, "mean_absolute_difference_as_percent_of_the_mean_size": 12.3, "mean_absolute_difference_in_changes_between_members_as_percent_of_their_mean_size": 22.0}, "ωB97M-V in C-PCM against ωB97M-V": {"on_each_member's_sign": {"agree": 6, "disagree": 0}, "on_each_pair's_order": {"agree": 11, "disagree": 0, "too_close_to_tell": 4}, "mean_difference": 0.35, "mean_absolute_difference_as_percent_of_the_mean_size": 6.7, "mean_absolute_difference_in_changes_between_members_as_percent_of_their_mean_size": 34.9}, "CCSD(T) against ωB97M-V": {"on_each_member's_sign": {"agree": 4, "disagree": 0}, "on_each_pair's_order": {"agree": 6, "disagree": 0}, "mean_difference": 4.18, "mean_absolute_difference_as_percent_of_the_mean_size": 10.9, "mean_absolute_difference_in_changes_between_members_as_percent_of_their_mean_size": 9.3}}}, {"quantity": "the path's highest free energy above the separate reactants at 25 °C, in kJ/mol", "methods_and_checks": ["Each cluster is a free molecule, whose name gives the bond that breaks after a dash, or as atoms 1 and 2 of its SMILES, and one step's rate isn't a film's etch rate. The functionals' values are def2-TZVPD single points by PySCF 2.15.1, in SMD water unless another continuum is named, on B3LYP-D4's structures, which a learned potential proposed, and with B3LYP-D4's vibrations. Any CCSD(T) is Psi4 1.11's DLPNO, with MP2's correction to the basis limit and ωB97M-V's solvation. The separate reactants are the cluster alone, and the etchant with its waters, each at 1 mol/L but for water, which is pure. Every method's barrier is along the path whose top is the lowest found by ωB97M-V, though it may start from a minimum beside that path, and every method's highest free energy is on that same path, which needn't be the lowest by the other methods. These calculations missed their check against measurements. ωB97M-V's barriers are 13 kJ/mol (17%) off on average for molecules in water, and order 49 of 53 clearly different pairs rightly, but its differences are about as far off as the measured ones are large. Against films' etch rates it's 27 kJ/mol (30%) off for Si, Ge and their compounds, and 44 (54%) too low for metals' oxides. It orders only 24 of 35 clear pairs of films rightly, and wrongly makes nitride faster than silica in dilute HF, and Ge slower than Si in H₂O₂.", {"for": ["no further water molecules", "1 further water molecule"], "about": "The continuum alone hydrates a small ion too weakly, so with few waters the separate reactants lie too high, by tens of kJ/mol where there are none, and the levels above them are too low. The barrier can still be much higher, with so little water to carry a proton or hydrate the group that leaves."}, "Water's own path also runs in such a bath, so a barrier above water's doesn't mean that this etchant slows the step."], "members": [{"member": "no further water molecules", "ωB97M-V": 22.7, "PBE0-D3(BJ)": 22.3, "r²SCAN-D4": 20.0, "LC-ωPBE-D3(BJ)": 24.2, "CCSD(T)": 27.4, "ωB97M-V in C-PCM": 4.5}, {"member": "1 further water molecule", "ωB97M-V": 23.8, "PBE0-D3(BJ)": 25.0, "r²SCAN-D4": 21.5, "LC-ωPBE-D3(BJ)": 26.3, "CCSD(T)": 26.6, "ωB97M-V in C-PCM": 15.4}, {"member": "2 further water molecules", "ωB97M-V": 34.3, "PBE0-D3(BJ)": 35.9, "r²SCAN-D4": 31.1, "LC-ωPBE-D3(BJ)": 38.0, "CCSD(T)": 38.3, "ωB97M-V in C-PCM": 34.7}, {"member": "3 further water molecules", "ωB97M-V": 42.5, "PBE0-D3(BJ)": 43.1, "r²SCAN-D4": 37.5, "LC-ωPBE-D3(BJ)": 47.5, "CCSD(T)": 48.2, "ωB97M-V in C-PCM": 43.0}, {"member": "4 further water molecules", "ωB97M-V": 33.5, "PBE0-D3(BJ)": 35.5, "r²SCAN-D4": 32.3, "LC-ωPBE-D3(BJ)": 36.1, "ωB97M-V in C-PCM": 33.1}, {"member": "6 further water molecules", "ωB97M-V": 39.1, "PBE0-D3(BJ)": 42.9, "r²SCAN-D4": 37.2, "LC-ωPBE-D3(BJ)": 46.9, "ωB97M-V in C-PCM": 37.1}], "agreement": {"margin": 4.0, "all methods": {"on_each_member's_sign": {"agree": 6, "disagree": 0}, "on_each_pair's_order": {"agree": 10, "disagree": 0, "too_close_to_tell": 5}}, "PBE0-D3(BJ) against ωB97M-V": {"on_each_member's_sign": {"agree": 6, "disagree": 0}, "on_each_pair's_order": {"agree": 12, "disagree": 0, "too_close_to_tell": 3}, "mean_difference": 1.47, "mean_absolute_difference_as_percent_of_the_mean_size": 4.9, "mean_absolute_difference_in_changes_between_members_as_percent_of_their_mean_size": 17.6}, "r²SCAN-D4 against ωB97M-V": {"on_each_member's_sign": {"agree": 6, "disagree": 0}, "on_each_pair's_order": {"agree": 12, "disagree": 0, "too_close_to_tell": 3}, "mean_difference": -2.72, "mean_absolute_difference_as_percent_of_the_mean_size": 8.3, "mean_absolute_difference_in_changes_between_members_as_percent_of_their_mean_size": 16.0}, "LC-ωPBE-D3(BJ) against ωB97M-V": {"on_each_member's_sign": {"agree": 6, "disagree": 0}, "on_each_pair's_order": {"agree": 12, "disagree": 0, "too_close_to_tell": 3}, "mean_difference": 3.85, "mean_absolute_difference_as_percent_of_the_mean_size": 11.8, "mean_absolute_difference_in_changes_between_members_as_percent_of_their_mean_size": 27.5}, "ωB97M-V in C-PCM against ωB97M-V": {"on_each_member's_sign": {"agree": 6, "disagree": 0}, "on_each_pair's_order": {"agree": 10, "disagree": 0, "too_close_to_tell": 5}, "mean_difference": -4.68, "mean_absolute_difference_as_percent_of_the_mean_size": 15.3, "mean_absolute_difference_in_changes_between_members_as_percent_of_their_mean_size": 83.4}, "CCSD(T) against ωB97M-V": {"on_each_member's_sign": {"agree": 4, "disagree": 0}, "on_each_pair's_order": {"agree": 5, "disagree": 0, "too_close_to_tell": 1}, "mean_difference": 4.3, "mean_absolute_difference_as_percent_of_the_mean_size": 13.9, "mean_absolute_difference_in_changes_between_members_as_percent_of_their_mean_size": 13.4}}}]}